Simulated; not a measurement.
{"reaction": "CrO2Cl2 + SiHCl3 → CrO2(SiCl3)Cl + HCl", "what": "Silylation in the gas: the SiCl3 of SiHCl3 takes the place of Cl on Cr, and that leaves with its H.", "about": "One reaction of two uncharged molecules in the gas. The first is a precursor for atomic layer or chemical vapour deposition, a fragment of one or the product of its earlier exchanges, and the other a co-reactant, etchant, by-product or radical that it may meet. Such reactions run where doses overlap, and are only analogues of those on a surface. The reaction was listed by rule, so the same pair may react faster in another way, and its molecules may never have been made. Each is taken as a monomer, though some, such as BH3 and many of Al's, dimerise. Formulas show which atoms are joined, and no multiple bonds.", "method": {"program": "PySCF 2.15.1, in Gaussian basis sets with density fitting. Elements beyond Kr have scalar-relativistic core potentials, and lighter ones no relativity.", "search": "The learned potential OrbMol-v2 searched each molecule's shapes, conformers and spins. It sought the path from random guesses with the bonds half made, and by drawing the free molecules together, and followed each saddle down on both sides. Isomers of one complex are taken to interconvert freely.", "structures": "The lowest few forms of each molecule and the lowest path's saddles were relaxed in ωB97X-D3(BJ), in def2-TZVP with def2-SVP on C and H. So were that path's intermediates, and the reactants' complex and the deepest one where the potential binds them by over 34 kJ/mol, in one whole spin. That functional also gave the harmonic vibrations (by finite differences), the dipoles, the Mayer bond orders and the Hirshfeld charges, whose free atoms are spherical, spin-restricted Hartree–Fock ones.", "energies": "Single points on those structures in def2-TZVPD, with no counterpoise correction. ωB97M-V is the main method, and each molecule has the spin that is lowest in it. Open shells are unrestricted, and so is a singlet saddle, pair's complex or molecule with a partly filled d shell, where ωB97X-D3(BJ) finds that lower. Those states were tested for stability only in that functional, from which the others start. The d⁰ molecules of Cr, Ru and Os were tested too, unless a doubt says otherwise, but are taken as open shells only where all four functionals prefer that by 8 kJ/mol or more, since exact exchange favours it. Other singlet molecules are restricted and untested. r²SCAN has no exact exchange, and usually puts barriers too low. Spin–orbit coupling is left out, but for the levels of free O, OH and halogen atoms, which are from separate first-order PBE0 runs in our DFT code.", "CCSD(T)": "On restricted Hartree–Fock orbitals with a frozen core, in def2-TZVPP, plus MP2's change on going to def2-QZVPP. It isn't extrapolated to a complete basis. Transition metals' outer s and p shells, and the d shells of Ga to Br and In to I, are correlated in these valence bases with no counterpoise correction, which overbinds their saddles and complexes (by up to 26 kJ/mol, or 39%, in a few tests in MP2).", "thermal_terms": "Ideal gases at 1 bar, of rigid rotors with unscaled harmonic vibrations, each in one conformer. The entropy of modes under about 100 cm⁻¹ is damped by Grimme's formula. All the methods share these terms."}, "known_errors": ["Against measurements on small molecules, ωB97M-V missed three of our five marks. Its reaction enthalpies are off by 7 kJ/mol on average (8%) in 27 cases with no transition metal, which passed, and by 20 (24%) in 14 with one, which missed. Its 16 rates of abstraction are off threefold on average, which passed. Its 12 other rates are off twentyfold, and their changes between like cases by 106%, which missed. The worst are its only two of transition metals: Ti(NMe2)4 with NH3 is ten million times too slow, for no known reason, and Fe(CO)4 with H2, which changes spin, 20,000 times too fast. Its 20 activation energies are off by 7 kJ/mol (42%), which missed. In that order CCSD(T), which lacks that Ti case, is off by 6%, 16%, elevenfold, eightfold and 21%. Four more cases have no calculated rate. Nearly all the rates are of silanes and germanes, and none is of Mo, W, Ru, Rh or Ir, nor of an exchange between centres, a silylation, an addition to an oxo or a transfer of O.", "In 47 random cases with a rate, most of them small, a separate search from other random starts gave one over ten times higher in 1 (2%), by 300,000 times, and over ten times lower in 2.", "DFT refines only the potential's lowest saddle for a stage, unless that fails. "], "molecules": {"CrO2Cl2": {"spin": "singlet", "reacting_bonds": ["Cr–Cl 2.11 Å, order 1.05"], "charges_e": ["Cr +0.70"], "dipole_D": 0.34, "symmetry_number": 2}, "SiHCl3": {"spin": "singlet", "reacting_bonds": ["H–Si 1.47 Å, order 0.94"], "dipole_D": 0.83, "symmetry_number": 3}, "CrO2(SiCl3)Cl": {"spin": "singlet", "reacting_bonds": ["Cr–Si 2.37 Å, order 0.80"], "charges_e": ["Cr +0.58"], "dipole_D": 0.92, "symmetry_number": 1}, "HCl": {"spin": "singlet", "reacting_bonds": ["H–Cl 1.28 Å, order 0.99"], "dipole_D": 1.26, "symmetry_number": 1}}, "reaction_enthalpy_at_298_K_kJ_mol": {"ωB97M-V": 31.3, "PW6B95-D3(BJ)": 44.4, "PBE0-D3(BJ)": 44.9, "r²SCAN-D4": 73.9, "CCSD(T)": 38.2, "range": "42.6 kJ/mol, 92% of their mean size", "signs": "agree"}, "of_which_zero_point_kJ_mol": -7.8, "reaction_entropy_at_298_K_J_mol_K": -7.3, "ωB97M-V_reaction_free_energy_at_1_bar_kJ_mol": {"100 °C": 35.0, "200 °C": 37.0, "300 °C": 39.1, "400 °C": 41.2}, "paths": [{"whole_spin": "singlet", "tries": 192, "path": "The lowest found, which DFT didn't confirm whole, so it has no rate. A lower one may exist.", "stages": [{"no_saddle_in_DFT": "The potential has one between the reactants' complex and the products' complex. DFT converged one from it, but its descents didn't reach those minima.", "electronic_energy_of_the_potentials_saddle_over_the_free_reactants_kJ_mol": {"ωB97M-V": 155.9, "PW6B95-D3(BJ)": 150.2, "PBE0-D3(BJ)": 140.3, "r²SCAN-D4": 144.6, "range": "15.6 kJ/mol, 11% of their mean size", "signs": "agree"}}]}], "doubts": ["Some of these results are doubtful; see the notes after them."], "notes_on_the_results": {"doubts": ["In ωB97X-D3(BJ) CrO2(SiCl3)Cl has a singlet form at least 206 kJ/mol lower, in which a new Si–O bond has formed, so it may not last."]}, "run_times": ["search over shapes, conformers and spins, with the learned potential OrbMol-v2, 4 runs (2 to 8 atoms): 10 to 24 s each on 4 vCPUs (AMD EPYC).", "ωB97X-D3(BJ) relaxations and vibrations, and single points in four functionals, in PySCF, 5 runs (5 to 8 atoms): 83 to 14,017 s each on 8 vCPUs (AMD EPYC, Intel Xeon).", "ωB97X-D3(BJ) relaxations and vibrations, and single points in four functionals, in PySCF (2 atoms): 8 s on 4 vCPUs (AMD EPYC).", "search for a reaction's path, with the learned potential OrbMol-v2, 2 runs (10 atoms): 188 to 345 s each on 16 vCPUs (AMD EPYC).", "ωB97X-D3(BJ) saddle search and vibrations, and single points in four functionals, in PySCF (10 atoms): 7,892 s on 16 vCPUs (AMD EPYC).", "CCSD(T) in a triple-zeta basis, and MP2 in that and a quadruple-zeta one, in PySCF (5 atoms): 278 s on 8 vCPUs (AMD EPYC).", "CCSD(T) in a triple-zeta basis, and MP2 in that and a quadruple-zeta one, in PySCF, 2 runs (2 to 5 atoms): 4 to 143 s each on 4 vCPUs (AMD EPYC).", "CCSD(T) in a triple-zeta basis, and MP2 in that and a quadruple-zeta one, in PySCF (8 atoms): 1,986 s on 16 vCPUs (AMD EPYC)."]}